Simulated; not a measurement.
{"formula": "Ag2SiTe3", "space_group": "P2_1/c", "property": "orbital make-up of the electronic states", "method": {"name": "r²SCAN+rVV10, with Löwdin's projections of the states", "program": "our DFT code", "known_error": "In our tests on 61 crystals, our DFT code and VASP agreed within 0.05 eV on a centre and 1 point on a share nine times in ten, but another choice of orbitals often changes a share by 10 to 60% of itself, and typically moves a centre by 0.1 eV, or by 0.3 for an early metal's d and 0.7 for a metal's p."}, "notes": ["Our DFT code projects the states on free atoms' orbitals, made orthogonal by Löwdin's method, and our own script averages over energy, so counts and shares are approximate.", "A shell's centre is the mean energy of the middle 80% of its filled states, over all its element's atoms, and its marks are the means around their 10% and 90% points. Its count includes its share of the bonds, so a formally empty shell has one too.", "Energies are from the valence-band top, and states are counted down to −12 eV, or −17 for Si 3p, Te 5s and Te 5p. A shell may have gaps between its marks, so its centre is a mean and needn't be a level. Weight in a distant band can pull a mark far out, and the centre too.", "The shares of the highest filled and the lowest empty state are means over any states that are degenerate with them. Those within 0.3 eV can differ, since a flatter band nearby can outweigh that state.", "The rest of the states lies in shells that aren't named, such as most elements' outer s, or in no orbital, as between the atoms. Most metals' empty p shells aren't projected on, so their neighbours' counts and shares take in part of that weight.", "These states are calculated without spin–orbit coupling, which would split Te 5p.", "The remaining notes are on the crystal's structure and ground state.", "r²SCAN+rVV10 puts Cu's and Ag's filled d levels too high, so such a compound's gap is typically 0.6 to 1.1 eV too narrow, and can close."], "values": {"filled_shells": {"Ag 4d": {"electrons_per_atom": 9.9, "centre_eV": -4.11, "lower_mark_eV": -5.0, "upper_mark_eV": -2.8}, "Si 3p": {"electrons_per_atom": 2.5, "centre_eV": null, "lower_mark_eV": null, "upper_mark_eV": -2.0}, "Te 5s": {"electrons_per_atom": 1.8, "centre_eV": -11.22, "lower_mark_eV": -12.7, "upper_mark_eV": -5.5}, "Te 5p": {"electrons_per_atom": 4.4, "centre_eV": -2.83, "lower_mark_eV": -5.7, "upper_mark_eV": -0.6}}, "shares_within_0.3_eV_of_the_valence_band_top_percent": {"Te 5p": 79, "Ag 4d": 15, "Si 3p": 2, "Te 5s": 1, "the rest": 4}, "shares_within_0.3_eV_of_the_conduction_band_bottom_percent": {"Te 5p": 46, "Si 3p": 11, "Ag 4d": 3, "Te 5s": 2, "the rest": 37}, "shares_of_the_highest_filled_state_percent": {"Te 5p": 79, "Ag 4d": 17, "Te 5s": 1, "the rest": 3}, "shares_of_the_lowest_empty_state_percent": {"Te 5p": 42, "Si 3p": 12, "Ag 4d": 4, "Te 5s": 3, "the rest": 39}}, "structure": {"cell": {"a": 7.189, "b": 7.322, "c": 14.756, "beta": 117.59}, "sites": [["Ag", "4e", 0.0135, 0.1513, 0.3485], ["Ag", "4e", 0.2556, 0.5444, 0.763], ["Si", "4e", 0.3373, 0.6533, 0.5019], ["Te", "4e", 0.0153, 0.7381, 0.8479], ["Te", "4e", 0.3362, 0.1955, 0.0232], ["Te", "4e", 0.3885, 0.6933, 0.1614]], "relaxed_in": "r²SCAN+rVV10", "starting_structure": "a guess, made by putting other elements into another crystal's structure, and relaxing or resizing it with learned potentials"}, "ground_state": {"method": "r²SCAN+rVV10", "program": "our DFT code", "energy_above_hull_meV_per_atom": 15, "magnetic_order": "none"}, "notes_on_the_results": {"notes": ["Part of Si 3p lies far down, among the s bands, which pull its lower mark down to −11.6 eV, and can pull its centre too, which comes out at −5.19 eV, so neither is given as a value."]}, "run_times": {"this_property": ["Our DFT code, r²SCAN+rVV10 single point with density of states (24 atoms, 48 k-points, 320-point k-mesh for the density of states): 2.2 min on 16 vCPUs (AMD EPYC)."]}}